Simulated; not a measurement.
{"material": "Cmcm YBO₃(100) on Cmcm SnSe(010)", "family": "junctions of semiconductors and insulators", "design": {"substrate": "SnSe Cmcm", "film": "YBO3", "fit": 1}, "method": "One abrupt interface between two stoichiometric slabs in vacuum, at 0 K, with the film strained to the substrate. Indices are on the axes of each space group's standard setting. Each crystal was relaxed beforehand in r²SCAN+rVV10 in VASP. The learned potential PET-MAD ranked its faces and endings, and with D3 chose the arrangement, and but for magnetic metals and some other magnets set the film's thinning and inner displacements and each slab's far face, which DFT holds as they are. r²SCAN+rVV10 in our DFT code (PAW, 480 eV, dipole correction) relaxed up to 6 Å on each side of the interface, and the same atoms of each slab alone, for up to three pairs of endings. The values are those of the pair with the highest work of separation less the cost of its two cuts, which is the potential's less what the bare slabs gain in DFT. That pair's bare film is then compared, by its shape, with a table, made once beforehand, of the substrates that this library's calculations relaxed for the same cut of its face. Here the most like of them lies clearly above the lowest in a cell that tiles this one, of those with no more paired anions. So the film is also started from that lowest slab, strained to fit, and relaxed and run in the same way as the search's. It ends 0.14 J/m² lower, so the work of separation, the film's bare levels and the dipole are that film's. The field that carries the film's band edges to the interface in the joined cell is still fitted with the search's own film. Band edges are those of the unstrained bulk crystals in HSE06, plus any spin–orbit shift, lined up by the atoms' potentials in each slab's middle, and followed to the interface along any field there. The spin–orbit shifts of SnSe and YBO₃ are from r²SCAN in VASP.", "check_against_measurements": {"summary": "The valence offsets were compared with published measurements on 103 pairs, whatever face was measured, and the conduction offsets on 40, many of them derived from measured gaps. They were 0.91 and 0.93 eV off (root mean square). Half of the valence offsets were within 0.38 eV, but 19 missed by over 1 eV, and the worst by 3.9 eV. Sorted afterwards, those with a face that is said to be made neutral by a partly filled plane, or with a warning of a field, did no better than predicting no change, and those with a gap of over 6 eV were about 1.2 eV off. The work and the dipole are unchecked. About a fifth of the library was added after this comparison: most of its magnets, ordered alloys and semimetals, every crystal of over 24 atoms, and those with Pr, Nd or a noble gas.", "properties": {"valence offset": {"bar": "missed, with a mean error in a change of 0.92 eV, against a bar of 0.35 and 1.76 for predicting no change", "least_change_taken_as_resolved": "0.95 eV"}, "conduction offset": {"bar": "missed, with a mean error in a change of 0.70 eV, against a bar of 0.35 and 1.42 for predicting no change", "least_change_taken_as_resolved": "0.95 eV"}}}, "known_limit": "Our DFT code often warns that a k-mesh, which is shifted off Γ, lacks the crystal's symmetry. For 107 bulk crystals with that warning, the HSE06 gaps were within 0.1 eV of VASP's. Its effect on the slabs is untested.", "warnings": ["Only those faces of YBO₃ that have small cells were tried, so it may have one of lower energy.", "Nothing tests how far the two crystals would react in time, or whether this interface could be grown. Other faces, endings or oxygen contents can give very different values."], "caution": "Some of these results are doubtful; see the notes after them.", "substrate": {"formula": "SnSe", "space_group": "Cmcm", "lattice_lengths_A": [4.255, 11.738, 4.228], "face": "(010)", "cells_in_the_ending": 1, "outer_planes_before_relaxing": "SnSe, SnSe at 2.8 Å", "on_the_relaxed_bare_face": "each element's outermost atom lies at a depth of 0.0 Å for Sn and 0.3 Å for Se", "hse06_gap_eV": 0.49, "r2scan_rvv10_gap_without_spin_orbit_coupling_eV": 0.32, "spin_orbit_coupling_included": true, "bare_ionisation_energy_eV": 4.43, "bare_electron_affinity_eV": 3.94}, "film": {"formula": "YBO3", "space_group": "Cmcm", "lattice_lengths_A": [11.308, 6.519, 8.816], "face": "(100)", "cells_in_the_ending": 1, "outer_planes_before_relaxing": "Y₂O₄, B₂O₂ at 0.7 Å, Y₂B₂O₆ at 2.0 Å", "on_the_relaxed_bare_face": "each element's outermost atom lies at a depth of 0.0 Å for O, 0.2 Å for Y and 0.3 Å for B", "note": "The lattice lengths are the unstrained crystal's, and the bare levels the strained film's.", "hse06_gap_eV": 7.12, "r2scan_rvv10_gap_without_spin_orbit_coupling_eV": 5.88, "spin_orbit_coupling_included": true, "bare_ionisation_energy_eV": 7.15, "bare_electron_affinity_eV": 0.03}, "fit": "2 cells of YBO₃(100) on 6 of SnSe(010), with [001] along [100], in 108.0 Å² and 336 atoms; the film is strained by −2.7% and −3.5% in the plane and +2.7% along its normal", "values": {"valence_offset_eV": -3.22, "conduction_offset_eV": 3.41, "work_of_separation_J_per_m2": 0.61, "shortest_distance_across_A": 2.35, "interface_dipole_eV": -0.5, "alignment": "straddling (type I), with the lower conduction edge in SnSe and the higher valence edge in SnSe"}, "standard_errors": {}, "definitions": {"valence_offset_eV": "The film's valence edge less the substrate's.", "conduction_offset_eV": "The film's conduction edge less the substrate's.", "work_of_separation_J_per_m2": "The energy to part the interface into two relaxed slabs, with the film still strained.", "shortest_distance_across_A": "The shortest distance between an atom of the substrate and one of the film.", "interface_dipole_eV": "How far joining raises the film's levels against the substrate's, from where a common vacuum level puts them."}, "search": ["the learned potential PET-MAD, with D3's dispersion, relaxed 32 placings, and has a work of separation of 0.83 J/m² for this one, against its own bare slabs", "SnSe ends, before relaxing and in one cell of its face, in SnSe, SnSe at 2.8 Å", "YBO₃ ends, before relaxing and in one cell of its face, in Y₂O₄, B₂O₂ at 0.7 Å, Y₂B₂O₆ at 2.0 Å"], "other_endings": [], "bonding": "shortest distance across 2.35 Å (O–Sn, the film's atom first); contacts within 1.17 times their covalent radii and 0.7 Å of both atoms' shortest: O–Sn 1.9 per nm² at 2.35 Å, Y–Se 3.7 per nm² at 2.98–3.02 Å, Y–Sn 1.9 per nm² at 3.55–3.57 Å", "structure": {"cell_A": [[0.0, 8.51, 0.0], [-12.685, 0.0, 0.0], [0.0, 0.0, 60.48]], "symbols": "Sn Se Se Sn Sn Se Se Sn Sn Se Se Sn Sn Se Se Sn Sn Se Se Sn Sn Se Se Sn Sn Se Se Sn Sn Se Se Sn Sn Se Se Sn Sn Se Se Sn Sn Se Se Sn Sn Se Se Sn Sn Se Se Sn Sn Se Se Sn Sn Se Se Sn Sn Se Se Sn Sn Se Se Sn Sn Se Se Sn Sn Se Se Sn Sn Se Se Sn Sn Se Se Sn Sn Se Se Sn Sn Se Se Sn Sn Se Se Sn O O O O Y Y B B O O Y Y B B O O O O O O O O B B Y Y O O O O O O O O Y Y B B O O Y Y B B O O O O O O O O B B Y Y O O O O O O O O Y Y B B O O Y Y B B O O O O O O O O B B Y Y O O O O O O O O Y Y B B O O Y Y B B O O O O O O O O B B Y Y O O O O O O O O Y Y B B O O Y Y B B O O O O O O O O B B Y Y O O O O O O O O Y Y B B O O Y Y B B O O O O O O O O B B Y Y O O O O O O O O Y Y B B O O Y Y B B O O O O O O O O B B Y Y O O O O O O O O Y Y B B O O Y Y B B O O O O O O O O B B Y Y O O O O", "substrate_atoms": 96, "positions_from_the_learned_potential_A": [[-7.54, 8.34, 7.87], [-5.26, 2.06, 8.11], [-7.38, 8.43, 10.57], [-5.44, 1.94, 10.82], [-7.4, 2.13, 13.8], [-5.29, 0.0, 14.05], [-7.4, 2.13, 16.51], [-5.29, 0.0, 16.76], [-7.4, 0.0, 19.67], [-5.29, 2.13, 19.92], [-7.4, 0.0, 22.38], [-5.29, 2.13, 22.63], [-7.41, 2.67, 25.64], [-5.22, 4.47, 25.7], [-7.17, 2.26, 28.42], [-5.08, 0.33, 28.48], [-7.54, 4.09, 7.87], [-5.26, 6.31, 8.11], [-7.38, 4.18, 10.57], [-5.44, 6.19, 10.82], [-7.4, 6.38, 13.8], [-5.29, 4.26, 14.05], [-7.4, 6.38, 16.51], [-5.29, 4.26, 16.76], [-7.4, 4.26, 19.67], [-5.29, 6.38, 19.92], [-7.4, 4.26, 22.38], [-5.29, 6.38, 22.63], [-7.44, 6.9, 25.69], [-5.19, 0.18, 25.84], [-7.23, 6.64, 28.45], [-5.02, 4.65, 28.39], [-3.31, 8.34, 7.87], [-1.04, 2.06, 8.11], [-3.16, 8.43, 10.57], [-1.21, 1.94, 10.82], [-3.17, 2.13, 13.8], [-1.06, 0.0, 14.05], [-3.17, 2.13, 16.51], [-1.06, 0.0, 16.76], [-3.17, 0.0, 19.67], [-1.06, 2.13, 19.92], [-3.17, 0.0, 22.38], [-1.06, 2.13, 22.63], [-3.11, 2.57, 25.44], [-0.98, 4.43, 25.85], [-3.12, 2.34, 28.12], [-1.14, 0.4, 28.39], [-3.31, 4.09, 7.87], [-1.04, 6.31, 8.11], [-3.16, 4.18, 10.57], [-1.21, 6.19, 10.82], [-3.17, 6.38, 13.8], [-1.06, 4.26, 14.05], [-3.17, 6.38, 16.51], [-1.06, 4.26, 16.76], [-3.17, 4.26, 19.67], [-1.06, 6.38, 19.92], [-3.17, 4.26, 22.38], [-1.06, 6.38, 22.63], [-3.05, 6.82, 25.44], [-0.95, 0.21, 25.69], [-3.05, 6.6, 28.12], [-1.09, 4.58, 28.48], [-11.76, 8.34, 7.87], [-9.49, 2.06, 8.11], [-11.61, 8.43, 10.57], [-9.67, 1.94, 10.82], [-11.63, 2.13, 13.8], [-9.51, 0.0, 14.05], [-11.63, 2.13, 16.51], [-9.51, 0.0, 16.76], [-11.63, 0.0, 19.67], [-9.51, 2.13, 19.92], [-11.63, 0.0, 22.38], [-9.51, 2.13, 22.63], [-11.41, 2.64, 25.68], [-9.41, 4.49, 25.95], [-11.64, 2.38, 28.46], [-9.11, 0.34, 29.23], [-11.76, 4.09, 7.87], [-9.49, 6.31, 8.11], [-11.61, 4.18, 10.57], [-9.67, 6.19, 10.82], [-11.63, 6.38, 13.8], [-9.51, 4.26, 14.05], [-11.63, 6.38, 16.51], [-9.51, 4.26, 16.76], [-11.63, 4.26, 19.67], [-9.51, 6.38, 19.92], [-11.63, 4.26, 22.38], [-9.51, 6.38, 22.63], [-11.44, 6.92, 25.64], [-9.45, 0.24, 25.96], [-11.69, 6.51, 28.42], [-9.72, 4.6, 29.23], [-7.36, 3.45, 52.61], [-7.36, 5.96, 52.61], [-5.12, 1.7, 52.61], [-5.11, 7.7, 52.61], [-3.06, 6.83, 52.3], [-3.07, 2.58, 52.3], [-4.86, 0.45, 52.04], [-7.62, 4.7, 52.04], [-3.3, 0.45, 51.82], [-9.17, 4.7, 51.82], [-6.24, 6.83, 50.74], [-6.24, 2.57, 50.74], [-3.57, 4.71, 50.51], [-8.9, 0.45, 50.51], [-7.01, 4.7, 50.6], [-5.47, 0.45, 50.61], [-4.23, 5.98, 50.52], [-8.23, 7.7, 50.52], [-8.24, 1.72, 50.52], [-4.24, 3.44, 50.53], [-9.07, 4.7, 49.32], [-3.41, 0.45, 49.32], [-7.56, 4.7, 49.18], [-4.92, 0.45, 49.18], [-3.07, 6.83, 48.54], [-3.07, 2.57, 48.54], [-5.26, 1.67, 48.55], [-5.26, 7.74, 48.55], [-7.22, 3.48, 48.55], [-7.22, 5.92, 48.55], [-4.06, 3.48, 46.79], [-4.05, 5.93, 46.79], [-8.42, 1.67, 46.79], [-8.42, 7.73, 46.79], [-6.24, 6.83, 46.75], [-6.24, 2.57, 46.75], [-8.06, 0.45, 46.16], [-4.42, 4.7, 46.16], [-6.58, 0.45, 46.01], [-5.89, 4.7, 46.01], [-3.07, 6.83, 44.76], [-3.07, 2.57, 44.76], [-6.72, 4.7, 44.76], [-5.75, 0.45, 44.76], [-3.82, 4.7, 44.76], [-8.65, 0.45, 44.76], [-7.4, 5.96, 44.76], [-5.08, 7.7, 44.76], [-5.08, 1.71, 44.76], [-7.4, 3.44, 44.76], [-5.89, 4.7, 43.51], [-6.58, 0.45, 43.52], [-4.41, 4.7, 43.36], [-8.06, 0.45, 43.36], [-6.24, 6.83, 42.77], [-6.24, 2.58, 42.77], [-8.42, 1.67, 42.73], [-8.42, 7.73, 42.73], [-4.05, 3.48, 42.73], [-4.05, 5.93, 42.74], [-7.23, 3.48, 40.98], [-7.23, 5.93, 40.98], [-5.25, 1.67, 40.98], [-5.25, 7.73, 40.98], [-3.07, 6.83, 40.95], [-3.07, 2.57, 40.94], [-4.89, 0.45, 40.35], [-7.59, 4.7, 40.35], [-3.41, 0.45, 40.2], [-9.07, 4.7, 40.2], [-6.24, 6.83, 38.95], [-6.24, 2.57, 38.95], [-3.55, 4.7, 38.95], [-8.93, 0.45, 38.96], [-6.99, 4.7, 38.95], [-5.48, 0.45, 38.95], [-4.23, 5.96, 38.95], [-8.25, 7.7, 38.96], [-8.25, 1.71, 38.96], [-4.23, 3.44, 38.95], [-9.06, 4.7, 37.71], [-3.41, 0.45, 37.71], [-7.59, 4.7, 37.56], [-4.89, 0.45, 37.56], [-3.07, 6.83, 36.96], [-3.07, 2.58, 36.96], [-5.25, 1.67, 36.93], [-5.25, 7.73, 36.93], [-7.23, 3.48, 36.93], [-7.22, 5.93, 36.93], [-4.05, 3.48, 35.14], [-4.05, 5.93, 35.14], [-8.41, 1.68, 35.18], [-8.41, 7.73, 35.18], [-6.21, 6.82, 35.17], [-6.21, 2.59, 35.17], [-8.05, 0.45, 34.57], [-4.39, 4.7, 34.51], [-6.56, 0.45, 34.41], [-5.9, 4.7, 34.36], [-3.07, 6.83, 32.96], [-3.07, 2.58, 32.96], [-6.75, 4.71, 33.14], [-5.74, 0.46, 33.17], [-3.84, 4.7, 33.1], [-8.65, 0.44, 33.18], [-7.4, 5.99, 33.13], [-5.07, 7.71, 33.12], [-5.09, 1.72, 33.13], [-7.42, 3.44, 33.12], [-5.99, 4.71, 31.86], [-6.58, 0.46, 31.92], [-4.46, 4.7, 31.69], [-8.07, 0.45, 31.82], [-6.22, 6.85, 31.26], [-6.25, 2.58, 31.26], [-8.46, 1.64, 31.15], [-8.42, 7.75, 31.15], [-4.17, 3.45, 31.11], [-4.17, 5.95, 31.09], [-1.02, 3.45, 52.61], [-1.01, 5.96, 52.61], [-11.46, 1.7, 52.61], [-11.46, 7.7, 52.61], [-9.4, 6.83, 52.3], [-9.41, 2.58, 52.3], [-11.2, 0.45, 52.04], [-1.28, 4.7, 52.04], [-9.65, 0.45, 51.82], [-2.83, 4.7, 51.82], [-12.58, 6.83, 50.74], [-12.58, 2.57, 50.74], [-9.92, 4.71, 50.51], [-2.56, 0.45, 50.51], [-0.66, 4.7, 50.6], [-11.81, 0.45, 50.61], [-10.58, 5.98, 50.52], [-1.89, 7.7, 50.52], [-1.9, 1.72, 50.52], [-10.58, 3.44, 50.53], [-2.72, 4.7, 49.32], [-9.75, 0.45, 49.32], [-1.21, 4.7, 49.18], [-11.26, 0.45, 49.18], [-9.41, 6.83, 48.54], [-9.41, 2.57, 48.54], [-11.6, 1.67, 48.55], [-11.6, 7.74, 48.55], [-0.87, 3.48, 48.55], [-0.87, 5.92, 48.55], [-10.4, 3.48, 46.79], [-10.4, 5.93, 46.79], [-2.08, 1.67, 46.79], [-2.08, 7.73, 46.79], [-12.58, 6.83, 46.75], [-12.58, 2.57, 46.75], [-1.72, 0.45, 46.16], [-10.76, 4.7, 46.16], [-0.24, 0.45, 46.01], [-12.24, 4.7, 46.01], [-9.41, 6.83, 44.76], [-9.41, 2.57, 44.76], [-0.38, 4.7, 44.76], [-12.1, 0.45, 44.76], [-10.17, 4.7, 44.76], [-2.31, 0.45, 44.76], [-1.06, 5.96, 44.76], [-11.42, 7.7, 44.76], [-11.42, 1.71, 44.76], [-1.06, 3.44, 44.76], [-12.24, 4.7, 43.51], [-0.24, 0.45, 43.52], [-10.76, 4.7, 43.36], [-1.72, 0.45, 43.36], [-12.58, 6.83, 42.77], [-12.58, 2.58, 42.77], [-2.08, 1.67, 42.73], [-2.08, 7.73, 42.73], [-10.4, 3.48, 42.73], [-10.4, 5.93, 42.74], [-0.88, 3.48, 40.98], [-0.88, 5.93, 40.98], [-11.59, 1.67, 40.98], [-11.59, 7.73, 40.98], [-9.41, 6.83, 40.95], [-9.41, 2.57, 40.94], [-11.23, 0.45, 40.35], [-1.24, 4.7, 40.35], [-9.75, 0.45, 40.2], [-2.72, 4.7, 40.2], [-12.58, 6.83, 38.95], [-12.58, 2.57, 38.95], [-9.89, 4.7, 38.95], [-2.58, 0.45, 38.96], [-0.65, 4.7, 38.95], [-11.83, 0.45, 38.95], [-10.57, 5.96, 38.95], [-1.9, 7.7, 38.96], [-1.91, 1.71, 38.96], [-10.57, 3.44, 38.95], [-2.72, 4.7, 37.71], [-9.75, 0.45, 37.71], [-1.24, 4.7, 37.56], [-11.23, 0.45, 37.56], [-9.41, 6.83, 36.96], [-9.41, 2.58, 36.96], [-11.59, 1.67, 36.93], [-11.59, 7.73, 36.93], [-0.88, 3.48, 36.93], [-0.88, 5.93, 36.93], [-10.41, 3.48, 35.18], [-10.41, 5.93, 35.17], [-2.08, 1.67, 35.14], [-2.09, 7.74, 35.14], [-12.61, 6.84, 35.17], [-12.61, 2.56, 35.16], [-1.74, 0.45, 34.51], [-10.77, 4.7, 34.57], [-0.23, 0.44, 34.36], [-12.26, 4.7, 34.41], [-9.41, 6.82, 33.15], [-9.41, 2.57, 33.14], [-0.39, 4.71, 33.17], [-12.07, 0.45, 33.14], [-10.17, 4.7, 33.18], [-2.3, 0.45, 33.1], [-1.05, 5.98, 33.13], [-11.4, 7.7, 33.12], [-11.42, 1.73, 33.14], [-1.06, 3.46, 33.12], [-12.24, 4.72, 31.92], [-0.14, 0.45, 31.86], [-10.74, 4.71, 31.81], [-1.68, 0.45, 31.69], [-12.57, 6.84, 31.26], [-12.6, 2.59, 31.26], [-1.97, 1.69, 31.09], [-1.96, 7.7, 31.1], [-10.4, 3.5, 31.15], [-10.35, 5.89, 31.14]], "relaxed_positions_A": [[-7.54, 8.34, 7.87], [-5.26, 2.06, 8.11], [-7.38, 8.43, 10.57], [-5.44, 1.94, 10.82], [-7.4, 2.13, 13.8], [-5.29, 0.0, 14.05], [-7.4, 2.13, 16.51], [-5.29, 0.0, 16.76], [-7.4, 0.0, 19.67], [-5.29, 2.13, 19.92], [-7.4, 0.0, 22.38], [-5.29, 2.13, 22.63], [-7.43, 2.61, 25.62], [-5.26, 4.43, 25.67], [-7.19, 2.22, 28.4], [-5.09, 0.31, 28.53], [-7.54, 4.09, 7.87], [-5.26, 6.31, 8.11], [-7.38, 4.18, 10.57], [-5.44, 6.19, 10.82], [-7.4, 6.38, 13.8], [-5.29, 4.26, 14.05], [-7.4, 6.38, 16.51], [-5.29, 4.26, 16.76], [-7.4, 4.26, 19.67], [-5.29, 6.38, 19.92], [-7.4, 4.26, 22.38], [-5.29, 6.38, 22.63], [-7.46, 6.85, 25.68], [-5.21, 0.13, 25.89], [-7.27, 6.6, 28.46], [-5.05, 4.62, 28.36], [-3.31, 8.34, 7.87], [-1.04, 2.06, 8.11], [-3.16, 8.43, 10.57], [-1.21, 1.94, 10.82], [-3.17, 2.13, 13.8], [-1.06, 0.0, 14.05], [-3.17, 2.13, 16.51], [-1.06, 0.0, 16.76], [-3.17, 0.0, 19.67], [-1.06, 2.13, 19.92], [-3.17, 0.0, 22.38], [-1.06, 2.13, 22.63], [-3.14, 2.53, 25.41], [-1.01, 4.39, 25.89], [-3.14, 2.31, 28.09], [-1.15, 0.37, 28.36], [-3.31, 4.09, 7.87], [-1.04, 6.31, 8.11], [-3.16, 4.18, 10.57], [-1.21, 6.19, 10.82], [-3.17, 6.38, 13.8], [-1.06, 4.26, 14.05], [-3.17, 6.38, 16.51], [-1.06, 4.26, 16.76], [-3.17, 4.26, 19.67], [-1.06, 6.38, 19.92], [-3.17, 4.26, 22.38], [-1.06, 6.38, 22.63], [-3.08, 6.78, 25.41], [-0.97, 0.17, 25.67], [-3.07, 6.56, 28.09], [-1.11, 4.57, 28.53], [-11.76, 8.34, 7.87], [-9.49, 2.06, 8.11], [-11.61, 8.43, 10.57], [-9.67, 1.94, 10.82], [-11.63, 2.13, 13.8], [-9.51, 0.0, 14.05], [-11.63, 2.13, 16.51], [-9.51, 0.0, 16.76], [-11.63, 0.0, 19.67], [-9.51, 2.13, 19.92], [-11.63, 0.0, 22.38], [-9.51, 2.13, 22.63], [-11.44, 2.59, 25.67], [-9.44, 4.44, 25.96], [-11.63, 2.35, 28.45], [-9.15, 0.31, 29.2], [-11.76, 4.09, 7.87], [-9.49, 6.31, 8.11], [-11.61, 4.18, 10.57], [-9.67, 6.19, 10.82], [-11.63, 6.38, 13.8], [-9.51, 4.26, 14.05], [-11.63, 6.38, 16.51], [-9.51, 4.26, 16.76], [-11.63, 4.26, 19.67], [-9.51, 6.38, 19.92], [-11.63, 4.26, 22.38], [-9.51, 6.38, 22.63], [-11.47, 6.87, 25.61], [-9.47, 0.19, 25.97], [-11.7, 6.48, 28.4], [-9.72, 4.57, 29.18], [-7.36, 3.44, 52.6], [-7.36, 5.96, 52.6], [-5.12, 1.7, 52.61], [-5.12, 7.7, 52.61], [-3.07, 6.83, 52.3], [-3.07, 2.58, 52.29], [-4.86, 0.45, 52.03], [-7.62, 4.7, 52.03], [-3.31, 0.45, 51.81], [-9.17, 4.7, 51.81], [-6.24, 6.83, 50.74], [-6.24, 2.57, 50.74], [-3.58, 4.7, 50.51], [-8.9, 0.45, 50.51], [-7.01, 4.7, 50.6], [-5.47, 0.45, 50.6], [-4.24, 5.97, 50.52], [-8.24, 7.69, 50.52], [-8.24, 1.72, 50.52], [-4.24, 3.44, 50.52], [-9.07, 4.7, 49.31], [-3.41, 0.45, 49.31], [-7.56, 4.7, 49.18], [-4.92, 0.45, 49.18], [-3.07, 6.83, 48.53], [-3.07, 2.57, 48.53], [-5.26, 1.66, 48.55], [-5.26, 7.74, 48.55], [-7.22, 3.48, 48.54], [-7.22, 5.92, 48.55], [-4.06, 3.48, 46.78], [-4.06, 5.93, 46.78], [-8.43, 1.67, 46.78], [-8.43, 7.73, 46.78], [-6.24, 6.83, 46.74], [-6.24, 2.57, 46.74], [-8.06, 0.45, 46.15], [-4.42, 4.7, 46.15], [-6.59, 0.45, 46.0], [-5.9, 4.7, 46.0], [-3.07, 6.83, 44.75], [-3.07, 2.57, 44.75], [-6.73, 4.7, 44.75], [-5.76, 0.45, 44.75], [-3.83, 4.7, 44.75], [-8.66, 0.45, 44.75], [-7.4, 5.96, 44.75], [-5.08, 7.7, 44.76], [-5.08, 1.71, 44.76], [-7.4, 3.44, 44.75], [-5.9, 4.7, 43.51], [-6.59, 0.45, 43.51], [-4.42, 4.7, 43.36], [-8.06, 0.45, 43.36], [-6.24, 6.83, 42.76], [-6.24, 2.57, 42.76], [-8.43, 1.67, 42.73], [-8.42, 7.73, 42.73], [-4.06, 3.48, 42.73], [-4.06, 5.93, 42.73], [-7.23, 3.48, 40.97], [-7.23, 5.93, 40.97], [-5.25, 1.67, 40.97], [-5.25, 7.73, 40.97], [-3.07, 6.83, 40.94], [-3.07, 2.57, 40.94], [-4.89, 0.45, 40.35], [-7.59, 4.7, 40.35], [-3.41, 0.45, 40.19], [-9.07, 4.7, 40.19], [-6.24, 6.83, 38.95], [-6.24, 2.57, 38.95], [-3.55, 4.7, 38.95], [-8.93, 0.45, 38.95], [-7.0, 4.7, 38.95], [-5.49, 0.45, 38.95], [-4.23, 5.96, 38.95], [-8.25, 7.7, 38.95], [-8.25, 1.71, 38.95], [-4.23, 3.44, 38.95], [-9.07, 4.7, 37.7], [-3.42, 0.45, 37.7], [-7.59, 4.7, 37.55], [-4.89, 0.45, 37.55], [-3.07, 6.83, 36.96], [-3.07, 2.57, 36.96], [-5.25, 1.67, 36.92], [-5.25, 7.73, 36.92], [-7.23, 3.48, 36.92], [-7.23, 5.93, 36.92], [-4.05, 3.48, 35.15], [-4.06, 5.92, 35.15], [-8.42, 1.67, 35.18], [-8.41, 7.73, 35.19], [-6.22, 6.82, 35.15], [-6.22, 2.58, 35.15], [-8.06, 0.44, 34.57], [-4.39, 4.7, 34.51], [-6.57, 0.44, 34.41], [-5.9, 4.7, 34.36], [-3.07, 6.83, 32.95], [-3.07, 2.57, 32.95], [-6.75, 4.71, 33.14], [-5.75, 0.45, 33.17], [-3.84, 4.7, 33.1], [-8.65, 0.44, 33.19], [-7.41, 5.98, 33.14], [-5.07, 7.71, 33.13], [-5.09, 1.72, 33.14], [-7.43, 3.44, 33.13], [-5.99, 4.71, 31.86], [-6.59, 0.46, 31.93], [-4.46, 4.69, 31.69], [-8.08, 0.45, 31.81], [-6.23, 6.85, 31.25], [-6.26, 2.58, 31.25], [-8.46, 1.64, 31.15], [-8.42, 7.75, 31.15], [-4.18, 3.44, 31.11], [-4.17, 5.94, 31.09], [-1.02, 3.44, 52.6], [-1.02, 5.96, 52.6], [-11.46, 1.7, 52.61], [-11.46, 7.7, 52.61], [-9.41, 6.83, 52.3], [-9.42, 2.58, 52.29], [-11.2, 0.45, 52.03], [-1.28, 4.7, 52.03], [-9.65, 0.45, 51.81], [-2.83, 4.7, 51.81], [-12.58, 6.83, 50.74], [-12.58, 2.57, 50.74], [-9.92, 4.7, 50.51], [-2.56, 0.45, 50.51], [-0.67, 4.7, 50.6], [-11.81, 0.45, 50.6], [-10.58, 5.97, 50.52], [-1.89, 7.69, 50.52], [-1.9, 1.72, 50.52], [-10.59, 3.44, 50.52], [-2.73, 4.7, 49.31], [-9.76, 0.45, 49.31], [-1.22, 4.7, 49.18], [-11.26, 0.45, 49.18], [-9.41, 6.83, 48.53], [-9.41, 2.57, 48.53], [-11.61, 1.66, 48.55], [-11.61, 7.74, 48.55], [-0.88, 3.48, 48.54], [-0.88, 5.92, 48.55], [-10.4, 3.48, 46.78], [-10.4, 5.93, 46.78], [-2.08, 1.67, 46.78], [-2.08, 7.73, 46.78], [-12.58, 6.83, 46.74], [-12.58, 2.57, 46.74], [-1.72, 0.45, 46.15], [-10.76, 4.7, 46.15], [-0.24, 0.45, 46.0], [-12.24, 4.7, 46.0], [-9.41, 6.83, 44.75], [-9.41, 2.57, 44.75], [-0.38, 4.7, 44.75], [-12.1, 0.45, 44.75], [-10.17, 4.7, 44.75], [-2.31, 0.45, 44.75], [-1.06, 5.96, 44.75], [-11.42, 7.7, 44.76], [-11.42, 1.71, 44.76], [-1.06, 3.44, 44.75], [-12.24, 4.7, 43.51], [-0.24, 0.45, 43.51], [-10.76, 4.7, 43.36], [-1.72, 0.45, 43.36], [-12.58, 6.83, 42.76], [-12.58, 2.57, 42.76], [-2.08, 1.67, 42.73], [-2.08, 7.73, 42.73], [-10.4, 3.48, 42.73], [-10.4, 5.93, 42.73], [-0.89, 3.48, 40.97], [-0.89, 5.93, 40.97], [-11.6, 1.67, 40.97], [-11.6, 7.73, 40.97], [-9.41, 6.83, 40.94], [-9.41, 2.57, 40.94], [-11.24, 0.45, 40.35], [-1.25, 4.7, 40.35], [-9.76, 0.45, 40.19], [-2.73, 4.7, 40.19], [-12.59, 6.83, 38.95], [-12.58, 2.57, 38.95], [-9.9, 4.7, 38.95], [-2.59, 0.45, 38.95], [-0.66, 4.7, 38.95], [-11.83, 0.45, 38.95], [-10.57, 5.96, 38.95], [-1.91, 7.7, 38.95], [-1.91, 1.71, 38.95], [-10.58, 3.44, 38.95], [-2.73, 4.7, 37.7], [-9.76, 0.45, 37.7], [-1.25, 4.7, 37.55], [-11.24, 0.45, 37.55], [-9.41, 6.83, 36.96], [-9.41, 2.57, 36.96], [-11.6, 1.67, 36.92], [-11.6, 7.73, 36.92], [-0.89, 3.48, 36.92], [-0.88, 5.93, 36.92], [-10.41, 3.48, 35.19], [-10.41, 5.93, 35.18], [-2.09, 1.67, 35.15], [-2.09, 7.74, 35.15], [-12.61, 6.84, 35.15], [-12.61, 2.56, 35.15], [-1.75, 0.45, 34.51], [-10.76, 4.7, 34.57], [-0.24, 0.44, 34.36], [-12.26, 4.7, 34.41], [-9.41, 6.82, 33.12], [-9.42, 2.57, 33.12], [-0.39, 4.71, 33.17], [-12.08, 0.45, 33.14], [-10.17, 4.69, 33.18], [-2.3, 0.45, 33.1], [-1.06, 5.97, 33.14], [-11.4, 7.7, 33.13], [-11.42, 1.72, 33.14], [-1.07, 3.46, 33.13], [-12.24, 4.72, 31.93], [-0.15, 0.45, 31.86], [-10.75, 4.7, 31.81], [-1.68, 0.44, 31.69], [-12.57, 6.83, 31.25], [-12.6, 2.59, 31.25], [-1.98, 1.69, 31.09], [-1.97, 7.69, 31.11], [-10.41, 3.49, 31.15], [-10.37, 5.9, 31.15]], "largest_force_eV_per_A": 0.058}, "notes_on_the_results": {"warnings": ["In the slab of YBO₃, the elements' potentials have shifted from the bulk's by amounts that differ by 0.40 eV, and their mean places its edges.", "Alone, the slab of YBO₃ has rearranged, moving an atom of O by 1.5 Å. Its bare levels are that slab's, and the work is measured against it.", "The joined cell is the search's own, and wasn't started again from the lower bare film, so it may not be the lowest. A lower one would have a higher work, and could have another line-up and dipole.", "The comparison with measurements had each search's own bare slabs and joined cell, so it doesn't test a work that is found this way."]}, "run_times": ["structure search with the learned potential PET-MAD and D3 (336 atoms): 1,867 s on 16 vCPUs (AMD EPYC).", "r²SCAN+rVV10 potentials and edges of a bulk crystal in our DFT code, 2 runs (4 to 30 atoms): 6 to 10 s each on 16 vCPUs (AMD EPYC, Intel Xeon).", "HSE06 band edges of a bulk crystal in our DFT code (4 atoms): 9 s on 16 vCPUs (AMD EPYC).", "HSE06 band edges of a bulk crystal in our DFT code (30 atoms): 8 s on 60 vCPUs (AMD EPYC).", "r²SCAN+rVV10 relaxation of a slab in our DFT code, 3 runs (96 to 336 atoms): 144 to 1,540 s each on 16 vCPUs (Intel Xeon).", "r²SCAN+rVV10 single point of a slab in our DFT code (336 atoms): 384 s on 60 vCPUs (Intel Xeon).", "r²SCAN+rVV10 single point of a slab in our DFT code, 2 runs (96 to 240 atoms): 216 to 325 s each on 16 vCPUs (Intel Xeon).", "r²SCAN+rVV10 relaxation of the film that starts from the table's slab in our DFT code (240 atoms): 653 s on 16 vCPUs (Intel Xeon).", "r²SCAN+rVV10 single point of the film that starts from the table's slab in our DFT code (240 atoms): 224 s on 16 vCPUs (Intel Xeon).", "HSE06 band edges of SnSe, at listed points and over the zone, in our DFT code (4 atoms): 21 s on 16 vCPUs (Intel Xeon).", "HSE06 band edges of YBO₃, at listed points and over the zone, in our DFT code (30 atoms): 26 s on 16 vCPUs (AMD EPYC)."]}